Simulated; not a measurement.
{"formula": "Fr2K5O2Cl3", "space_group": "I4/mmm", "property": "effective masses", "method": {"name": "r²SCAN+rVV10 without spin–orbit coupling or phonons, as the bare bands' conductivity masses, averaged over each edge's carriers at 300 K", "program": "The DFT code and BoltzTraP2 26.3.1", "known_error": "In our tests against HSE06 with spin–orbit coupling, r²SCAN's mean masses were 8% off for the electrons of 12 semiconductors and 13% off for the holes of nine, which were mostly too light."}, "notes": ["A carrier's mass is the harmonic mean over directions.", "The distance to the next band is the least at one k-point, among the states within 0.1 eV of the edge.", "Spin–orbit coupling on its heavy atoms can change the masses markedly.", "The remaining notes are on the crystal's structure and ground state.", "Nearly all the compounds of Fr from which the hull is built are copies of like elements' compounds, so a missing competing phase is likelier than usual.", "The gap in r²SCAN+rVV10 is typically 20 to 30% too narrow, by our tests."], "values": {"electron_mass_mₑ": 0.43, "electron_masses_by_direction_mₑ": {"in the ab plane": 0.4, "along c": 0.49}, "electron_density_of_states_mass_mₑ": 0.41, "effective_density_of_conduction_states_at_300_K_per_cm3": 6.7e+18, "conduction_bottom_at": "Γ", "distance_to_the_next_conduction_band_eV": 0.72, "hole_mass_mₑ": 2.1, "hole_masses_by_direction_mₑ": {"in the ab plane": 1.4, "along c": 32}, "hole_density_of_states_mass_mₑ": 5.3, "effective_density_of_valence_states_at_300_K_per_cm3": 3.1e+20, "valence_top_at": "Γ", "distance_to_the_next_valence_band_eV": 0.0}, "structure": {"cell": {"a": 5.131, "c": 27.412}, "sites": [["Fr", "4e", 0, 0, 0.194], ["K", "2a", 0, 0, 0], ["K", "8g", 0, 0.5, 0.0906], ["O", "4e", 0, 0, 0.094], ["Cl", "2b", 0, 0, 0.5], ["Cl", "4e", 0, 0, 0.3336]], "relaxed_in": "r²SCAN+rVV10", "starting_structure": "a guess, made by putting other elements into another crystal's structure, with its cell estimated from like compounds, by learned potentials and a fit to DFT's volumes"}, "ground_state": {"method": "r²SCAN+rVV10", "program": "dft", "energy_above_hull_meV_per_atom": 14, "magnetic_order": "none"}, "notes_on_the_results": {"notes": ["Two bands meet at the valence top, to within 5 meV."]}, "run_times": {"this_property": ["r²SCAN+rVV10 single point with band energies, 2 runs (12 atoms, 25 k-points): 31 s (bands at 1 k-point) and 42 s (bands at 22 k-points) on 4 vCPUs (Intel Xeon).", "r²SCAN+rVV10 single point with band energies, 5 runs (12 atoms, 25 k-points): from 13 s (bands at 69 k-points) to 51 s (bands at 320 k-points) on 16 vCPUs (Intel Xeon), summing to 2.9 min.", "BoltzTraP2, band interpolation and Boltzmann transport (12 atoms, 6 bands, 414 irreducible k-points): 13 s on 4 vCPUs (AMD EPYC).", "Together these used 52 vCPU-minutes."]}}